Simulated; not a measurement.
{"property": "segregation of a dopant, solute or vacancy to a planar fault", "host": "GaAs", "host_structure": "zinc-blende", "fault": "extrinsic stacking fault on (1 1 1)", "guest": "Sc on a site of Ga, neutral", "series": ["Guests on sites of Ga at the extrinsic stacking fault on (1 1 1) in zinc-blende GaAs"], "definition": "A segregation energy is that of the cell with the guest at a site, less that with it at the reference, 11.1 Å from the fault's middle. A negative one means that the fault binds the guest. The record is for this charge alone, which needn't be the stable one.", "method": "r²SCAN in VASP 6.6.1, with plane waves and PAW, in a fixed periodic cell of 168 sites, in which the faults lie 23 Å apart and the guest 13.9 Å from its images. The learned potential PET-MAD, which knows no charge, relaxed 24 starts, with the guest or its neighbours pushed off each site. r²SCAN relaxed every atom, from each ideal site, shaken and without symmetry. It took the PAW files As, Ga and Sc_sv, and our own optimiser moved the atoms. Any Bader charges are critic2's, on VASP's grid, and any moments are within the PAW spheres. The plane waves had a cutoff of 350 eV, with Gaussian smearing of 0.01 eV, and energies are taken to zero width. The k-mesh was 2×2×1, shifted off Γ. Each final structure was run with and without spin, unless it had closed shells and a gap of over 0.4 eV, and the lower state kept. HSE06 and PBEsol repeated the main sites as single points on r²SCAN's structures, at 350 and 350 eV. The structures were scaled by 1.002 for PBEsol, which brings the pure host to that functional's own volume. HSE06 began from r²SCAN's spin, at the one k-point (¼, ¼, ¼) and with a coarser grid for the orbitals, and its energies add r²SCAN's change from those to its own mesh and grid. There is no spin–orbit coupling, and no vibration or temperature. Neighbours are listed out to 3.00 Å, or to 1.22 times the nearest one's distance if that is more. The clean fault's and the perfect crystal's values are from smaller cells, with their own meshes and cutoffs.", "known_errors": "No segregation energy has been checked against a measurement. Wider or longer cells moved ten guests' energies by 0.003 eV (3%) on average, and at most by 0.019. A search with about three times the starts, and harder shakes, changed one of 32 cases drawn at random by over 0.01 eV: an interstitial H, by 0.08. None of those guests had a lone pair. Any checks and tests that are quoted were made in another program, our DFT code, on like cells. On 33 cases in semiconductors, the two programs' segregation energies differed on average by 0.005 eV (2%) in r²SCAN and 0.004 (2%) in HSE06, and at most by 0.04 of 1.5 eV.", "segregation_energy_on_the_site_nearest_the_fault's_middle_eV": {"r2SCAN": -0.071, "HSE06": -0.065, "PBEsol": -0.07}, "sites": [{"height_ang": -1.23, "segregation_energy_eV": {"r2SCAN": -0.071, "HSE06": -0.065, "PBEsol": -0.07}, "r2SCAN": {"without_the_guest": {"stacking": "cubic", "neighbours_ang": "4 As at 2.456"}, "neighbours_ang": "3 As at 2.595, 1 As at 2.607", "move_off_the_site_ang": 0.07, "bader_charge_e": 1.6, "gap_on_a_mesh_that_misses_the_band_edges_eV": 1.71}}, {"height_ang": 2.05, "segregation_energy_eV": {"r2SCAN": -0.058, "HSE06": -0.052, "PBEsol": -0.061}, "r2SCAN": {"without_the_guest": {"stacking": "hexagonal", "neighbours_ang": "3 As at 2.458, 1 As at 2.470"}, "neighbours_ang": "4 As at 2.594", "move_off_the_site_ang": 0.02, "bader_charge_e": 1.6, "gap_on_a_mesh_that_misses_the_band_edges_eV": 1.73}}, {"height_ang": -4.52, "segregation_energy_eV": {"r2SCAN": -0.062}, "r2SCAN": {"without_the_guest": {"stacking": "hexagonal", "neighbours_ang": "3 As at 2.458, 1 As at 2.469"}, "neighbours_ang": "4 As at 2.595", "move_off_the_site_ang": 0.02, "bader_charge_e": 1.6, "gap_on_a_mesh_that_misses_the_band_edges_eV": 1.74}}, {"height_ang": 5.34, "segregation_energy_eV": {"r2SCAN": -0.066}, "r2SCAN": {"without_the_guest": {"stacking": "cubic", "neighbours_ang": "4 As at 2.457"}, "neighbours_ang": "3 As at 2.595, 1 As at 2.611", "move_off_the_site_ang": 0.06, "bader_charge_e": 1.6, "gap_on_a_mesh_that_misses_the_band_edges_eV": 1.71}}, {"height_ang": 8.61, "segregation_energy_eV": {"r2SCAN": -0.001}, "r2SCAN": {"without_the_guest": {"stacking": "cubic", "neighbours_ang": "4 As at 2.456"}, "neighbours_ang": "4 As at 2.594", "move_off_the_site_ang": 0.0, "bader_charge_e": 1.6, "gap_on_a_mesh_that_misses_the_band_edges_eV": 1.72}}, {"height_ang": -11.07, "role": "the reference", "stands_at_eV": 0.0, "r2SCAN": {"without_the_guest": {"stacking": "cubic", "neighbours_ang": "4 As at 2.456"}, "neighbours_ang": "4 As at 2.593", "move_off_the_site_ang": 0.0, "bader_charge_e": 1.6, "gap_on_a_mesh_that_misses_the_band_edges_eV": 1.72}}], "change_in_the_fault's_energy_for_each_percent_of_those_sites_mJ_per_m2": {"about": "It's an estimate for dilute guests spread at random, with no segregation. One part sums the energies on the 4 atomic planes of Ga nearest the fault, and is uncertain by about 0.2, from the reference alone. The other is from the fault's own stress, as each per cent changes the lattice by +0.087%, taken as alike along all axes.", "r2SCAN": -2.4, "its_parts": {"from_the_sites": -3.0}}, "relaxation_volume_at_the_reference_from_the_cell's_pressure_r2SCAN_ang3": 12.0, "clean_fault_r2SCAN": {"energy_mJ_per_m2": 49.5, "expansion_along_the_normal_ang": 0.04, "volume_for_each_site_ang3": 22.85}, "perfect_crystal_r2SCAN": {"space_group": "F-43m (216)", "unstrained_cell_to_which_the_indices_refer": {"a_ang": 5.672, "b_ang": 5.672, "c_ang": 5.672, "alpha": 90.0, "beta": 90.0, "gamma": 90.0}, "bulk_modulus_at_fixed_shape_and_sites_GPa": 74, "unstrained_gap_on_its_own_denser_mesh_eV": 0.98}, "structures_r2SCAN": {"about": "The atoms are those nearest the guest, in Å from it, with z along the fault's normal.", "cell_ang": [[12.032, -6.947, 0.0], [0.0, 13.893, 0.0], [0.0, 0.0, 22.962]], "at_a_height_of_-1.23_ang": ["Sc 0.000 0.000 0.000", "As -2.137 -1.233 -0.800", "As 0.001 2.469 -0.798", "As 2.139 -1.234 -0.800", "As 0.001 0.001 2.607", "Ga -2.038 -1.176 -3.250", "Ga 0.001 2.357 -3.248", "Ga 2.041 -1.176 -3.249", "As 0.001 0.002 -4.015", "Ga -2.033 -3.510 0.071", "Ga -4.058 -0.005 0.072", "Ga 2.026 3.518 0.072", "Ga 2.037 -3.512 0.072", "Ga -2.023 3.519 0.071", "Ga 4.060 -0.005 0.072", "Ga -2.011 1.163 3.379", "Ga 0.002 -2.324 3.379", "Ga 2.014 1.162 3.379"], "at_the_reference": ["Sc 0.000 0.000 0.000", "As 0.002 -2.441 -0.872", "As 2.115 1.221 -0.872", "As -2.114 1.221 -0.873", "As 0.000 0.000 2.595", "Ga -2.018 -3.510 -0.008", "Ga 2.031 3.504 -0.008", "Ga 4.051 0.008 -0.008", "Ga 2.020 -3.512 -0.007", "Ga -4.050 0.007 -0.007", "Ga -2.032 3.504 -0.008", "Ga -2.023 -1.167 3.314", "Ga 2.024 -1.168 3.314", "Ga -0.001 2.336 3.314", "Ga 0.002 -2.347 -3.315", "Ga -2.032 1.174 -3.316", "Ga 2.035 1.174 -3.315"]}, "run_times": ["r²SCAN relaxation of the perfect crystal, in VASP (2 atoms): 119 s on 16 vCPUs (AMD EPYC).", "r²SCAN relaxation of a fault, with single points of it and of the perfect crystal, in VASP (14 atoms): 444 s on 32 vCPUs (AMD EPYC).", "a search of a guest's sites and forms on the learned potential PET-MAD (168 atoms): 70 s on 16 vCPUs (Intel Xeon).", "r²SCAN runs of the wide cell without a guest, in VASP, 2 runs (168 atoms): 441 to 2,397 s each on 32 vCPUs (AMD EPYC).", "r²SCAN relaxation and single point of a guest at one site, in VASP, 6 runs (168 atoms): 1,094 to 1,687 s each on 32 vCPUs (AMD EPYC).", "HSE06 single points on r²SCAN's structures, in VASP, 3 runs (168 atoms): 2,193 to 2,370 s each on 32 vCPUs (AMD EPYC).", "PBEsol search for the perfect crystal's volume, in VASP (2 atoms): 22 s on 16 vCPUs (Intel Xeon).", "PBEsol single points on r²SCAN's structures, in VASP, 3 runs (168 atoms): 172 to 210 s each on 32 vCPUs (AMD EPYC, Intel Xeon)."]}